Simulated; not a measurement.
{"property": "nucleation of a metal on a surface: a small cluster, flat against heaped", "metal": "Ta", "atoms": 3, "substrate": "a free monolayer of MoS₂, with one top S in 16 missing", "series": ["Ta clusters on a free monolayer of MoS₂, with one top S in 16 missing, by the number of atoms", "Clusters of 3 atoms on a free monolayer of MoS₂, with one top S in 16 missing, by the metal", "Clusters of 3 Ta atoms, by the substrate"], "slab": "The sheet has the bulk crystal's lattice, and one atom is held so that it can't drift. Its cell has 47 atoms.", "method": "Plane-wave PAW DFT, with a dipole correction, a 2×2 k-mesh and 0.03 eV of Gaussian smearing, from which the energies are extrapolated to none. r²SCAN+rVV10 (cutoff 450 eV) chose the structures. PBEsol (420 eV) and rev-vdW-DF2 (420 eV) relaxed those again wherever they give a value, with no wider search. All are on r²SCAN+rVV10's lattice. In the DFT code each final energy had a search for lower electronic states with collinear spins, which doesn't try every magnetic order. There is no spin–orbit, zero-point or thermal term, and no vibrations were calculated. The free atom is in each method's lowest state, which needn't be the real atom's.", "search": "The learned potentials PET-MAD-S v1.6.0 and PET-OMat-S v1.0.0 (with D3) and a third one relaxed 370 random, grown and altered starts, and any that split or came within 4.3 Å of its periodic image was dropped. r²SCAN+rVV10 at 450 eV on a 1×1 k-mesh shifted off Γ began to relax 21 of their low structures, and went on with 5, of which 4 had the full settings. A potential also chose some of the relaxations' steps, but every structure here ends on DFT's own forces (at most 0.06 eV/Å, or 0.08 in the other relaxed methods).", "definitions": "A cluster is heaped if an atom sits on top of others, or stands over 1.2 Å above one and clearly further from the slab, so an upright one counts. Any other is called flat, and can be tilted, puckered or even three-dimensional. Either may be a saddle. One under which a bond of the slab has parted counts apart, as reacted. Reactions, alloying and defects weren't searched for. But for their difference, the energies are of the lower of flat and heaped, and a positive binding is a gain.", "known_errors": "This method missed our own marks against measurements. In r²SCAN+rVV10, dimers' binding on metals had a median error of 47% (0.09 eV; always guessing the measured median gives 34%), too strong in 6 of 14, with the right sign in 10 of 11 changes over 0.1 eV. Lone atoms' binding, nearly all on metals, had a median error of 26% (0.53 eV; always guessing the measured median gives 15%), too strong in 21 of 26, with the right sign in 48 of 62 changes over 0.1 eV. Whether the flat cluster of six is the lower gave the observed wetting in 50 of 59 pairs, and wrongly said 'wets' in 9 and 'does not wet' in 0, while guessing that metals alone are wetted gets 50. No nitride, silica or passivated face was among these. A search of twice the effort from another seed, on 25 random pairs of this sort, ended over 0.1 eV lower for 8 of 129 structures and as much higher for 1 (by at most 1.2 eV, or 11% of that one's binding against free atoms). It found 6 forms that the first hadn't, and missed 3. With a denser mesh (and a metal one layer thicker) or a wider sheet, the binding per atom of 12 clusters of four against free atoms moved by at most 0.09 eV (2%). Heaped less flat moved by at most 0.11 eV (10% of its mean size), but for one case whose new search missed the lowest heap, by 2.0 eV.", "doubts": ["The lone adatom sits in the cell's one vacancy, so a binding against lone adatoms or smaller clusters sets one cluster on one vacancy against parts that each have their own. It's far weaker than the binding of an atom that arrives over the perfect sheet, and a negative value doesn't mean that the atoms repel.", "Some of these results are doubtful; see the notes after them."], "note": "Its flat form's atoms differ in height by 1.2 Å, so that form isn't a level layer.", "energies_eV": {"heaped less flat, for the whole cluster (positive if flat is lower)": {"r²SCAN+rVV10": 1.01, "PBEsol": 1.04, "rev-vdW-DF2": 0.86}, "binding per atom, against lone adatoms": {"r²SCAN+rVV10": -0.48, "PBEsol": -0.3, "rev-vdW-DF2": -0.33}, "binding of the last atom, against a lone adatom": {"r²SCAN+rVV10": -0.42, "PBEsol": -0.15, "rev-vdW-DF2": -0.17}, "energy per atom over the bulk metal": {"r²SCAN+rVV10": 2.51, "PBEsol": 2.43, "rev-vdW-DF2": 2.39}, "binding per atom, against free atoms": {"r²SCAN+rVV10": 5.8, "PBEsol": 6.5, "rev-vdW-DF2": 5.87}}, "agreement_on_the_sign": {"heaped less flat, for the whole cluster (positive if flat is lower)": "all 3 methods agree", "binding per atom, against lone adatoms": "all 3 methods agree"}, "reacted_over_the_lowest_intact_in_r²SCAN+rVV10_eV": -2.84, "structures_in_r²SCAN+rVV10": {"surface_cell_ang": [[12.69, 0.0], [-6.35, 10.99]], "flat": {"shape": "planar", "raised_atoms": 0, "distances_between_neighbours_ang": [2.51, 2.51, 2.58], "each_atom's_nearest_in_the_slab_ang": ["S 2.38, S 2.66", "S 2.61, S 2.62, Mo 2.65, Mo 2.98, Mo 2.99", "S 2.38, S 2.65"], "heights_over_the_clean_slab's_highest_atom_but_H_ang": [1.57, 0.41, 1.57], "largest_move_of_a_slab_atom_but_H_ang": 0.34, "bader_charge_e": 1.78, "atoms'_Hirshfeld_moments_muB": [0.4, 0.0, 0.4], "moment_of_the_cell_muB": 1.0, "highest_filled_and_lowest_empty_level_on_the_mesh_from_the_vacuum_eV": [-4.28, -3.78], "binding_within_the_cluster_lifted_off_and_frozen_eV": 9.15, "binding_of_that_frozen_cluster_to_the_slab_eV": 8.24, "distance_to_its_periodic_image_ang": 10.1, "atoms_from_its_middle_ang": ["Ta 1.17 0.81 0.39", "Ta -1.04 0.61 -0.78", "Ta -0.13 -1.42 0.39"], "nearest_slab_atoms_ang": ["S 2.77 0.17 -1.25", "S 1.24 -2.48 -1.25", "S -2.04 2.95 -1.37", "S -3.57 0.29 -1.37", "Mo -2.14 1.24 -3.11", "S -1.99 -2.43 -1.21", "S 1.11 2.94 -1.21", "Mo 1.10 1.14 -2.78", "Mo -0.44 -1.52 -2.78"]}, "heaped": {"shape": "planar", "raised_atoms": 1, "distances_between_neighbours_ang": [2.32, 2.55, 2.86], "each_atom's_nearest_in_the_slab_ang": ["S 2.53, S 2.54, Mo 2.69, Mo 2.70", "S 4.18", "S 2.39, S 2.39"], "heights_over_the_clean_slab's_highest_atom_but_H_ang": [0.33, 2.78, 1.48], "largest_move_of_a_slab_atom_but_H_ang": 0.19, "bader_charge_e": 1.51, "atoms'_Hirshfeld_moments_muB": [0.3, 0.7, -0.1], "moment_of_the_cell_muB": 1.0, "highest_filled_and_lowest_empty_level_on_the_mesh_from_the_vacuum_eV": [-4.22, -3.72], "binding_within_the_cluster_lifted_off_and_frozen_eV": 8.61, "binding_of_that_frozen_cluster_to_the_slab_eV": 7.77, "distance_to_its_periodic_image_ang": 10.6, "atoms_from_its_middle_ang": ["Ta -0.97 -0.54 -1.20", "Ta -0.34 -0.23 1.25", "Ta 1.30 0.77 -0.05"], "nearest_slab_atoms_ang": ["S 2.78 -0.28 -1.60", "S 1.13 2.58 -1.60", "S -1.90 -2.86 -1.61", "S -3.44 -0.18 -1.61", "Mo -0.34 -2.06 -3.33", "Mo -1.97 0.78 -3.33", "Mo 1.13 0.67 -3.11", "S 1.21 -2.90 -1.68", "S -1.93 2.54 -1.68"]}, "reacted": {"shape": "planar", "distances_between_neighbours_ang": [2.52, 2.79, 2.88], "each_atom's_nearest_in_the_slab_ang": ["S 2.48, S 2.53, Mo 2.62, Mo 2.74", "S 2.33, S 2.37, S 2.54", "S 2.58, Mo 2.61, S 2.62, Mo 2.68, S 2.74"], "heights_over_the_clean_slab's_highest_atom_but_H_ang": [0.43, 1.53, 0.37], "slab_bonds_parted": {"Mo–S": 3}, "largest_move_of_a_slab_atom_but_H_ang": 3.04, "bader_charge_e": 3.05, "atoms'_Hirshfeld_moments_muB": [0.0, 0.3, 0.0], "moment_of_the_cell_muB": 1.0, "highest_filled_and_lowest_empty_level_on_the_mesh_from_the_vacuum_eV": [-4.67, -4.33], "distance_to_its_periodic_image_ang": 10.1, "atoms_from_its_middle_ang": ["Ta -0.86 -1.42 -0.35", "Ta -0.61 1.14 0.75", "Ta 1.46 0.28 -0.41"], "nearest_slab_atoms_ang": ["S -2.33 0.54 -0.70", "S 0.28 -0.78 1.83", "S -0.64 3.26 -0.64", "S 2.45 -2.07 -0.76", "Mo 0.88 -1.22 -2.46", "S 4.03 0.60 -0.78", "Mo -2.32 -1.25 -2.52", "Mo 2.59 1.56 -2.48", "Mo -0.58 1.44 -2.24", "S -3.76 -2.16 -0.81", "Mo -0.69 -3.89 -2.31", "S 2.49 3.27 -0.76"]}}, "lone_adatom": {"binding_against_the_free_atom_eV": {"r²SCAN+rVV10": 6.28, "PBEsol": 6.8, "rev-vdW-DF2": 6.21}, "in_r²SCAN+rVV10": {"each_atom's_nearest_in_the_slab_ang": ["Mo 2.59, Mo 2.59, S 2.63, S 2.64, Mo 2.90"], "heights_over_the_clean_slab's_highest_atom_but_H_ang": [0.29], "largest_move_of_a_slab_atom_but_H_ang": 0.2, "bader_charge_e": 0.95, "atoms'_Hirshfeld_moments_muB": [0.8], "moment_of_the_cell_muB": 1.0, "highest_filled_and_lowest_empty_level_on_the_mesh_from_the_vacuum_eV": [-4.46, -4.0]}}, "free_atom's_unpaired_electrons": {"r²SCAN+rVV10": 3.0, "PBEsol": 3.0, "rev-vdW-DF2": 3.0, "HSE06+D3(BJ)": 3.0}, "bulk_metal_cohesive_energy_eV": {"r²SCAN+rVV10": 8.31, "PBEsol": 8.93, "rev-vdW-DF2": 8.26}, "clean_slab_in_r²SCAN+rVV10": {"band_edges_from_the_vacuum_on_a_3x3_mesh_through_Gamma_eV": [-6.02, -4.85]}, "other_runs": "Those of the lone adatom, the clean slab and the other references are in this pair's record of two atoms, and each smaller cluster's in its own.", "notes_on_the_results": {"doubts": ["With 2 and 3 Ta a reacted structure lies lower in r²SCAN+rVV10, so the intact ones that the energies use are only metastable.", "The program questioned the state or energy of the flat cluster of 2 in PBEsol (unconfirmed_state) and the flat cluster of 2 in rev-vdW-DF2 (unconfirmed_state)."]}, "run_times": ["relaxations with a learned potential, and not DFT, 4 runs (50 atoms): 1 to 11 s each on one shared H100.", "search for a cluster's structures on the learned potential PET-MAD-S v1.6.0 (50 atoms): 183 s on 8 vCPUs (Intel Xeon).", "search for a cluster's structures on the learned potential PET-OMat-S v1.0.0 (50 atoms): 184 s on 8 vCPUs (AMD EPYC).", "r²SCAN+rVV10 points of a first look at a cluster, in the DFT code, 11 runs (50 atoms): 90 to 813 s each on 8 vCPUs (AMD EPYC, AMD EPYC 9755, Intel Xeon).", "r²SCAN+rVV10 points of a first look at a cluster (first steps chosen on PET-MAD-S v1.6.0, corrected to them), in the DFT code, 5 runs (50 atoms): 265 to 485 s each on 8 vCPUs (AMD EPYC, Intel Xeon).", "r²SCAN+rVV10 points of a first look at a cluster (first steps chosen on PET-OMat-S v1.0.0, corrected to them), in the DFT code, 5 runs (50 atoms): 120 to 262 s each on 8 vCPUs (AMD EPYC, Intel Xeon).", "r²SCAN+rVV10 points that relax a cluster (first steps chosen on PET-MAD-S v1.6.0, corrected to them), in the DFT code (50 atoms): 183 s on 8 vCPUs (AMD EPYC).", "r²SCAN+rVV10 points that relax a cluster (first steps chosen on PET-OMat-S v1.0.0, corrected to them), in the DFT code, 2 runs (50 atoms): 72 to 186 s each on 8 vCPUs (AMD EPYC, Intel Xeon).", "r²SCAN+rVV10 points that relax a cluster, in the DFT code, 2 runs (50 atoms): 133 to 518 s each on 8 vCPUs (AMD EPYC, AMD EPYC 9755).", "r²SCAN+rVV10 points that relax a cluster, with the search for lower states (first steps chosen on PET-MAD-S v1.6.0, corrected to them), in the DFT code (50 atoms): 385 s on 16 vCPUs (AMD EPYC).", "r²SCAN+rVV10 points that relax a cluster, with the search for lower states, in the DFT code, 2 runs (50 atoms): 642 to 728 s each on 16 vCPUs (AMD EPYC, Intel Xeon).", "r²SCAN+rVV10 points that relax a cluster, with the search for lower states (first steps chosen on PET-OMat-S v1.0.0, corrected to them), in the DFT code (50 atoms): 1,135 s on 16 vCPUs (Intel Xeon 6975P-C).", "PBEsol points that relax a cluster, with the search for lower states (first steps chosen on PET-MAD-S v1.6.0, corrected to them), in the DFT code (50 atoms): 235 s on 16 vCPUs (AMD EPYC 9755).", "rev-vdW-DF2 points that relax a cluster, with the search for lower states (first steps chosen on PET-MAD-S v1.6.0, corrected to them), in the DFT code (50 atoms): 151 s on 16 vCPUs (AMD EPYC).", "r²SCAN+rVV10 single points of a cluster lifted off its slab, with the search for lower states, in the DFT code, 2 runs (3 atoms): 205 to 425 s each on 8 vCPUs (AMD EPYC 9755, Intel Xeon).", "PBEsol points that relax a cluster, with the search for lower states, in the DFT code (50 atoms): 240 s on 16 vCPUs (Intel Xeon).", "rev-vdW-DF2 points that relax a cluster, with the search for lower states, in the DFT code (50 atoms): 413 s on 16 vCPUs (AMD EPYC 9755)."]}